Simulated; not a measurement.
{"formula": "LaRh2GeBi", "space_group": "P4/nmm", "property": "Bader charges", "method": {"name": "r²SCAN, with Bader's analysis of the density", "program": "our DFT code", "known_error": "In our tests on over 100 crystals, our DFT code's and VASP's mean charges of an element differed by 0.01 e in the median, and by about 0.3 e at most, in perchlorates, where our DFT code's match a calculation with all the electrons."}, "notes": ["Sites are numbered by element in the order of the structure's list, and are given only where an element's atoms differ by 0.05 e or more.", "A Bader charge is not an oxidation state: in a salt it's usually smaller, and in an alloy it also counts how the atoms share the space.", "Our own script averages the atoms' charges, and gives any maximum of the density on a bond between two like atoms of a non-metal or metalloid to those atoms.", "Electrons between the atoms, as in an electride, count as an atom's unless the density has a maximum there.", "The values leave out spin–orbit coupling."], "structure": {"origin_choice": 2, "cell": {"a": 4.436, "c": 10.686}, "sites": [["La", "2c", 0.25, 0.25, 0.2772], ["Rh", "2a", 0.75, 0.25, 0], ["Rh", "2c", 0.25, 0.25, 0.606], ["Ge", "2b", 0.75, 0.25, 0.5], ["Bi", "2c", 0.25, 0.25, 0.857]], "relaxed_in": "r²SCAN", "starting_structure": "a guess, made by putting other elements into a structure that a learned potential had relaxed, and scaling its cell"}, "values": {"mean_charges_e": {"La": 1.56, "Rh": -0.75, "Ge": -0.03, "Bi": -0.04}, "charges_of_unlike_sites_e": {"Rh1": -0.54, "Rh2": -0.95}, "mean_basin_volumes_Å3": {"La": 22.2, "Rh": 20.8, "Ge": 16.7, "Bi": 24.6}}, "ground_state": {"method": "r²SCAN", "program": "our DFT code", "energy_above_hull_meV_per_atom": 92, "magnetic_order": "none"}, "run_times": {"this_property": ["Our DFT code, r²SCAN single point with Bader charges (10 atoms, 432 k-points): 28 s on 4 vCPUs (AMD EPYC)."]}}